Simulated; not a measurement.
{"formula": "Gd2Pd2O7", "space_group": "Fd-3m", "property": "orbital make-up of the electronic states", "method": {"name": "r²SCAN, with Löwdin's projections of the states", "program": "our DFT code", "known_error": "In our tests on 61 crystals, our DFT code and VASP agreed within 0.05 eV on a centre and 1 point on a share nine times in ten, but another choice of orbitals often changes a share by 10 to 60% of itself, and typically moves a centre by 0.1 eV, or by 0.3 for an early metal's d and 0.7 for a metal's p."}, "notes": ["Our DFT code projects the states on free atoms' orbitals, made orthogonal by Löwdin's method, and our own script averages over energy, so counts and shares are approximate.", "A shell's centre is the mean energy of the middle 80% of its filled states, over all its element's atoms, and its marks are the means around their 10% and 90% points. Its count includes its share of the bonds, so a formally empty shell has one too.", "What a shell has below the lowest energy that is counted, as in the 2s bands of N, O and F, is left out, so its count can be short.", "r²SCAN puts Gd's filled 4f states about 3 eV too high, and its empty ones too low.", "Energies are from the valence-band top, and states are counted down to −12 eV. A shell may have gaps between its marks, so its centre is a mean and needn't be a level. Weight in a distant band can pull a mark far out, and the centre too.", "The shares of the highest filled and the lowest empty state are means over any states that are degenerate with them. Those within 0.3 eV can differ, since a flatter band nearby can outweigh that state.", "The rest of the states lies in shells that aren't named, such as most elements' outer s, or in no orbital, as between the atoms. Most metals' empty p shells aren't projected on, so their neighbours' counts and shares take in part of that weight.", "The d shell of Gd is wide enough to take in part of the neighbours' states, so its weight in the filled states can be too high.", "These states are calculated without spin–orbit coupling, which would split Gd 4f.", "The remaining notes are on the crystal's structure and ground state.", "The gap in r²SCAN is typically 20 to 30% too narrow, by our tests.", "r²SCAN can choose the wrong magnetic order, or give one to a crystal that really has none."], "values": {"filled_shells": {"Gd 5d": {"electrons_per_atom": 1.1, "centre_eV": -3.16, "lower_mark_eV": -5.4, "upper_mark_eV": -1.0}, "Gd 4f": {"electrons_per_atom": 7.1, "centre_eV": -2.52, "lower_mark_eV": -3.0, "upper_mark_eV": -1.8}, "Pd 4d": {"electrons_per_atom": 7.9, "centre_eV": -3.53, "lower_mark_eV": -6.1, "upper_mark_eV": -0.7}, "O 2p": {"electrons_per_atom": 4.8, "centre_eV": -2.77, "lower_mark_eV": -5.6, "upper_mark_eV": -0.7}}, "shares_within_0.3_eV_of_the_valence_band_top_percent": {"O 2p": 58, "Pd 4d": 36, "Gd 4f": 2, "Gd 5d": 1, "the rest": 4}, "shares_within_0.3_eV_of_the_conduction_band_bottom_percent": {"Pd 4d": 47, "O 2p": 34, "Gd 5d": 8, "the rest": 10}, "shares_of_the_highest_filled_state_percent": {"O 2p": 62, "Pd 4d": 33, "Gd 4f": 3, "the rest": 3}, "shares_of_the_lowest_empty_state_percent": {"Pd 4d": 49, "O 2p": 29, "Gd 5d": 11, "the rest": 11}}, "structure": {"origin_choice": 2, "cell": {"a": 10.233}, "sites": [["Gd", "16c", 0, 0, 0], ["Pd", "16d", 0.5, 0.5, 0.5], ["O", "8a", 0.125, 0.125, 0.125], ["O", "48f", 0.4139, 0.125, 0.125]], "relaxed_in": "r²SCAN", "starting_structure": "a guess, made by putting other elements into another crystal's structure, and relaxing or resizing it with learned potentials"}, "ground_state": {"method": "r²SCAN", "program": "our DFT code", "energy_above_hull_meV_per_atom": 0, "magnetic_order": "antiferromagnetic"}, "run_times": {"this_property": ["Our DFT code, r²SCAN single point with density of states (22 atoms, 5×5×5 k-mesh, 10×10×10 k-mesh for the density of states, spin-polarised): 3.1 min on 16 vCPUs (Intel Xeon)."]}}